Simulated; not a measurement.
{"formula": "GaSnSe", "space_group": "R-3m", "property": "Bader charges", "method": {"name": "r²SCAN+rVV10, with Bader's analysis of the density", "program": "our DFT code", "known_error": "In our tests on over 100 crystals, our DFT code's and VASP's mean charges of an element differed by 0.01 e in the median, and by about 0.3 e at most, in perchlorates, where our DFT code's match a calculation with all the electrons."}, "notes": ["A Bader charge is not an oxidation state: in a salt it's usually smaller, and in an alloy it also counts how the atoms share the space.", "Our own script averages the atoms' charges, and gives any maximum of the density on a bond between two like atoms of a non-metal or metalloid to those atoms.", "Electrons between the atoms, as in an electride, count as an atom's unless the density has a maximum there.", "The values leave out spin–orbit coupling."], "caution": "The crystal's structure or ground state is in some doubt; see the notes after the results.", "values": {"mean_charges_e": {"Ga": 0.76, "Sn": -0.03, "Se": -0.73}, "mean_basin_volumes_Å3": {"Ga": 18.7, "Sn": 30.0, "Se": 35.7}}, "structure": {"cell": {"a": 4.086, "c": 35.032}, "sites": [["Ga", "6c", 0, 0, 0.2603], ["Sn", "6c", 0, 0, 0.1856], ["Se", "6c", 0, 0, 0.3787]], "relaxed_in": "r²SCAN+rVV10", "starting_structure": "a guess, made by putting other elements into a structure that a learned potential had relaxed, and scaling its cell"}, "ground_state": {"method": "r²SCAN+rVV10", "program": "our DFT code", "energy_above_hull_meV_per_atom": 189, "magnetic_order": "none"}, "notes_on_the_results": {"notes": ["The remaining notes are on the crystal's structure and ground state.", "The crystal's relaxation moved far from the starting structure."]}, "run_times": {"this_property": ["Our DFT code, r²SCAN+rVV10 single point with Bader charges (6 atoms, 675 k-points): 20 s on 4 vCPUs (AMD EPYC)."]}}